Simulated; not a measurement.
{"material": "Pm-3m CuAu₃(110) on Fd-3m MgAl₂O₄(110)", "family": "metals on semiconductors and insulators", "design": {"substrate": "MgAl2O4", "film": "CuAu3", "fit": 1}, "method": "One abrupt interface between two stoichiometric slabs in vacuum, at 0 K, with the film strained to the substrate. Indices are on the axes of each space group's standard setting. Each crystal was relaxed beforehand in r²SCAN+rVV10 in VASP. The learned potential PET-MAD ranked its faces and endings, and with D3 chose the arrangement, and but for magnetic metals and some other magnets set the film's thinning and inner displacements and each slab's far face, which DFT holds as they are. r²SCAN+rVV10 in our DFT code (PAW, 480 eV, dipole correction) relaxed up to 6 Å on each side of the interface, and the same atoms of each slab alone, for up to three pairs of endings. The values are those of the pair with the highest work of separation less the cost of its two cuts, which is the potential's less what the bare slabs gain in DFT. Band edges are those of the unstrained bulk crystals in HSE06, plus any spin–orbit shift from r²SCAN in VASP, lined up by the atoms' potentials in each slab's middle, and followed to the interface along any field there.", "check_against_measurements": {"summary": "The barriers were compared with published measurements on 249 pairs, whatever face was measured and with a pair's two barriers related by its measured gap, and were 0.45 eV off for electrons and 0.53 for holes (root mean square), with the largest misses on wide gaps. Their differences between two substrates under one metal beat predicting none, though for electrons only narrowly without the gaps of over 5 eV, but those between two metals on one substrate didn't: they were 0.44 eV off against 0.38, though 70% of those measured at 0.2 eV or more had the right sign. The works were compared with those of 62 pairs, mostly from liquid drops on ceramics or glass and then raised by 28% (the median by which the solid metals' calculated surface energies exceed their liquids' measured surface tensions), and were 0.76 J/m² too high on average, most of all on nitrides, SiC and diamond, and their differences were worse than predicting none (1.04 against 0.54 J/m²). The dipole is unchecked. Where two metals' barriers were calculated to differ by 0.65 eV or more, the measured difference was typically a third of that, so a ranking of metals is the calculation's, and may not hold in real contacts. The 25 electron barriers that were calculated at 0.6 eV or less, with 1.5 eV or more for holes, were 0.5 eV too low on average. About a fifth of the library was added after this comparison: most of its magnets, ordered alloys and semimetals, every crystal of over 24 atoms, and those with Pr, Nd or a noble gas. Eleven electron barriers with those metals, seven of them Cr's, were then 0.77 eV off, or 0.43 without Cr on BN, which was 2.2 eV too low. Three more were stopped unfinished.", "properties": {"electron barrier": {"bar": "missed, with an error in a change of substrate of 0.63 eV, against a bar of 0.40 and 1.31 for predicting no change", "least_change_taken_as_resolved": "0.65 eV"}, "hole barrier": {"bar": "missed, with an error in a change of substrate of 0.80 eV, against a bar of 0.40 and 1.71 for predicting no change", "least_change_taken_as_resolved": "0.8 eV"}}, "failed": {"a barrier's change between two metals on one substrate": "an error of 0.44 eV, against a bar of 0.40 and 0.38 for predicting no change", "work of separation": "an error in a change of 1.04 J/m², against a bar of 0.45 and 0.54 for predicting no change"}}, "known_limit": "Against measurements of liquid metals on crystals with a gap, this method's works of separation did worse than predicting no change. They are those of ideal, clean faces, and can be many times the measured ones, above all on diamond, SiC and nitrides. Our DFT code often warns that a k-mesh, which is shifted off Γ, lacks the crystal's symmetry. For 107 bulk crystals with that warning, the HSE06 gaps were within 0.1 eV of VASP's. Its effect on the slabs is untested.", "warnings": ["Nothing tests how far the two crystals would react in time, or whether this interface could be grown. Other faces, endings or oxygen contents can give very different values."], "caution": "Some of these results are doubtful; see the notes after them.", "substrate": {"formula": "MgAl2O4", "space_group": "Fd-3m", "lattice_lengths_A": [8.062, 8.062, 8.062], "face": "(110)", "cells_in_the_ending": 1, "outer_planes_before_relaxing": "AlO, O at 0.3 Å, Mg₂Al₂O₄ at 1.6 Å, Al₂O₂ at 2.9 Å (the cut goes through a plane of Al₂O₂, and leaves it partly filled, with AlO)", "on_the_relaxed_bare_face": "each element's outermost atom lies at a depth of 0.0 Å for O, 0.3 Å for Al and 1.2 Å for Mg", "hse06_gap_eV": 7.27, "r2scan_rvv10_gap_without_spin_orbit_coupling_eV": 6.22, "spin_orbit_coupling_included": false, "bare_ionisation_energy_eV": 8.0, "bare_electron_affinity_eV": 0.73}, "film": {"formula": "CuAu3", "space_group": "Pm-3m", "lattice_lengths_A": [3.999, 3.999, 3.999], "face": "(110)", "cells_in_the_ending": 1, "outer_planes_before_relaxing": "CuAu, Au₂ at 1.4 Å, CuAu at 2.8 Å", "on_the_relaxed_bare_face": "each element's outermost atom lies at a depth of 0.0 Å for Au and 0.1 Å for Cu", "note": "The lattice lengths are the unstrained crystal's, and the bare levels the strained film's.", "bare_work_function_eV": 4.73}, "fit": "2 cells of CuAu₃(110) on 1 of MgAl₂O₄(110), with [1-10] along [1-10], in 46.0 Å² and 138 atoms; the film is strained by +0.8% and +0.8% in the plane and −0.6% along its normal", "values": {"electron_barrier_eV": 3.76, "hole_barrier_eV": 3.51, "work_of_separation_J_per_m2": 1.28, "shortest_distance_across_A": 1.88, "interface_dipole_eV": 0.23}, "standard_errors": {}, "definitions": {"electron_barrier_eV": "The substrate's conduction edge less the Fermi level.", "hole_barrier_eV": "The Fermi level less the substrate's valence edge.", "work_of_separation_J_per_m2": "The energy to part the interface into two relaxed slabs, with the film still strained.", "shortest_distance_across_A": "The shortest distance between an atom of the substrate and one of the film.", "interface_dipole_eV": "How far joining raises the film's levels against the substrate's, from where a common vacuum level puts them."}, "search": ["the learned potential PET-MAD, with D3's dispersion, relaxed 30 placings of 3 pairs of endings, and has a work of separation of 1.32 J/m² for this one", "MgAl₂O₄ ends, before relaxing and in one cell of its face, in AlO, O at 0.3 Å, Mg₂Al₂O₄ at 1.6 Å, Al₂O₂ at 2.9 Å (the cut goes through a plane of Al₂O₂, and leaves it partly filled, with AlO)", "CuAu₃ ends, before relaxing and in one cell of its face, in CuAu, Au₂ at 1.4 Å, CuAu at 2.8 Å"], "other_endings": ["in the same DFT with CuAu₃ ending in Au, CuAu at 1.4 Å, Au₂ at 2.8 Å (the cut goes through a plane of Au₂, and leaves it partly filled, with Au), which ranks 0.16 J/m² behind: electron barrier 3.72 eV, hole barrier 3.55 eV, dipole +0.37 eV and work of separation 1.24 J/m², with a bare work function of 4.81 eV for CuAu₃ and Cu–O nearest across (its joined cell's furthest atom, of O, moved 0.93 Å)", "in the same DFT with CuAu₃ ending in Au₂, CuAu at 1.4 Å, Au₂ at 2.8 Å, which ranks 0.44 J/m² behind: electron barrier 3.93 eV, hole barrier 3.34 eV, dipole +0.39 eV and work of separation 0.84 J/m², with a bare work function of 5.06 eV for CuAu₃ and Au–O nearest across (its joined cell's furthest atom, of O, moved 0.93 Å)"], "bonding": "shortest distance across 1.88 Å (Cu–O, the film's atom first); contacts within 1.17 times their covalent radii and 0.7 Å of both atoms' shortest: Cu–O 4.4 per nm² at 1.88–1.95 Å, Au–Al 2.2 per nm² at 2.74 Å, Au–Mg 2.2 per nm² at 3.04 Å", "structure": {"cell_A": [[5.7, 0.0, 0.0], [0.0, 8.062, 0.0], [0.0, 0.0, 48.0]], "symbols": "O Al O Mg Mg Al Al O O O O O O Al Al O O Mg Mg Al Al O O O O O O Al Al O O Mg Mg Al Al O O O O O O Al Al O O Mg Mg Al Al O O O O O O Al Al O O Mg Mg Al Al O O O O O O Al Al O O Mg Mg Al Al O O O O O O Al Al O O Mg Mg Al Al O O O O O Al O Au Au Cu Au Au Au Cu Au Au Au Cu Au Au Au Cu Au Au Au Cu Au Au Au Cu Au Au Au Cu Au Au Au Cu Au Au Au Cu Au Au Au Cu Au", "substrate_atoms": 98, "positions_from_the_learned_potential_A": [[3.7, 4.55, 7.09], [3.01, 3.0, 7.42], [2.93, 1.2, 7.29], [2.95, 5.98, 8.29], [5.48, 4.13, 8.34], [1.57, 0.89, 8.57], [4.17, 0.88, 8.71], [4.21, 2.74, 8.75], [4.38, 7.2, 8.6], [1.48, 2.97, 8.35], [1.4, 7.17, 8.5], [2.78, 1.15, 9.91], [0.07, 0.91, 9.63], [0.06, 6.99, 9.78], [2.87, 3.04, 10.05], [2.86, 4.9, 10.04], [0.0, 5.12, 10.01], [0.01, 1.99, 11.29], [2.85, 7.97, 11.4], [4.29, 5.06, 11.33], [1.42, 5.05, 11.32], [1.26, 6.92, 11.32], [1.56, 3.14, 11.35], [4.46, 6.94, 11.34], [4.14, 3.13, 11.4], [5.7, 5.15, 12.6], [2.85, 4.93, 12.6], [2.85, 3.02, 12.76], [5.7, 7.05, 12.76], [0.0, 0.9, 12.91], [2.85, 1.12, 12.91], [2.85, 6.05, 14.18], [5.7, 4.03, 14.18], [1.43, 1.01, 14.18], [4.28, 1.01, 14.18], [4.12, 2.91, 14.18], [4.43, 7.16, 14.18], [1.58, 2.91, 14.18], [1.27, 7.16, 14.18], [2.85, 1.12, 15.45], [5.7, 0.9, 15.45], [0.0, 7.05, 15.61], [2.85, 3.02, 15.61], [2.85, 4.93, 15.76], [5.7, 5.15, 15.76], [5.7, 2.02, 17.03], [2.85, 0.0, 17.03], [4.28, 5.04, 17.03], [1.43, 5.04, 17.03], [1.27, 6.95, 17.03], [1.58, 3.13, 17.03], [4.43, 6.95, 17.03], [4.12, 3.13, 17.03], [0.0, 5.15, 18.3], [2.85, 4.93, 18.3], [2.85, 3.02, 18.46], [0.0, 7.05, 18.46], [5.7, 0.9, 18.61], [2.85, 1.12, 18.61], [2.85, 6.05, 19.88], [0.0, 4.03, 19.88], [1.43, 1.01, 19.88], [4.28, 1.01, 19.88], [4.12, 2.91, 19.88], [4.43, 7.16, 19.88], [1.58, 2.91, 19.88], [1.27, 7.16, 19.88], [2.85, 1.12, 21.15], [0.0, 0.9, 21.15], [0.0, 7.05, 21.31], [2.85, 3.02, 21.31], [2.85, 4.93, 21.46], [0.0, 5.15, 21.46], [0.0, 2.02, 22.74], [2.85, 7.98, 22.67], [4.28, 5.05, 22.74], [1.42, 5.04, 22.74], [1.26, 6.92, 22.73], [1.57, 3.15, 22.71], [4.45, 6.94, 22.72], [4.13, 3.14, 22.69], [0.0, 5.12, 24.06], [2.85, 4.92, 24.01], [2.85, 3.05, 24.07], [0.03, 7.0, 24.25], [0.05, 0.94, 24.38], [2.8, 1.16, 24.15], [2.9, 6.06, 25.65], [5.54, 4.1, 25.74], [1.53, 0.92, 25.45], [4.19, 0.91, 25.33], [4.19, 2.75, 25.43], [4.38, 7.23, 25.44], [1.54, 2.93, 25.63], [1.37, 7.21, 25.52], [2.92, 1.12, 26.73], [2.95, 3.01, 26.79], [3.62, 4.66, 26.83], [2.06, 7.03, 40.91], [4.78, 7.02, 40.91], [3.42, 5.01, 39.66], [0.57, 5.01, 39.62], [4.85, 7.02, 38.14], [1.97, 7.02, 38.13], [0.56, 5.01, 36.77], [3.41, 5.01, 36.77], [1.99, 7.03, 35.35], [4.84, 7.03, 35.35], [3.41, 5.01, 33.95], [0.56, 5.01, 33.95], [4.83, 7.04, 32.58], [1.99, 7.03, 32.56], [0.57, 4.99, 31.2], [3.42, 4.98, 31.21], [2.01, 7.03, 29.73], [4.89, 7.0, 29.78], [3.5, 5.11, 28.67], [0.64, 5.02, 28.47], [2.06, 2.99, 40.91], [4.78, 2.99, 40.91], [3.42, 0.98, 39.66], [0.57, 0.98, 39.62], [4.85, 2.99, 38.14], [1.97, 2.99, 38.13], [0.56, 0.98, 36.77], [3.41, 0.98, 36.77], [1.99, 3.0, 35.35], [4.84, 3.0, 35.35], [3.41, 0.98, 33.95], [0.56, 0.98, 33.95], [4.83, 2.98, 32.55], [1.96, 2.99, 32.49], [0.58, 0.99, 31.17], [3.41, 1.0, 31.16], [2.1, 2.93, 29.44], [4.91, 2.98, 29.65], [3.5, 0.81, 28.57], [0.49, 0.9, 28.42]], "relaxed_positions_A": [[3.7, 4.55, 7.09], [3.01, 3.0, 7.42], [2.93, 1.2, 7.29], [2.95, 5.98, 8.29], [5.48, 4.13, 8.34], [1.57, 0.89, 8.57], [4.17, 0.88, 8.71], [4.21, 2.74, 8.75], [4.38, 7.2, 8.6], [1.48, 2.97, 8.35], [1.4, 7.17, 8.5], [2.78, 1.15, 9.91], [0.07, 0.91, 9.63], [0.06, 6.99, 9.78], [2.87, 3.04, 10.05], [2.86, 4.9, 10.04], [0.0, 5.12, 10.01], [0.01, 1.99, 11.29], [2.85, 7.97, 11.4], [4.29, 5.06, 11.33], [1.42, 5.05, 11.32], [1.26, 6.92, 11.32], [1.56, 3.14, 11.35], [4.46, 6.94, 11.34], [4.14, 3.13, 11.4], [5.7, 5.15, 12.6], [2.85, 4.93, 12.6], [2.85, 3.02, 12.76], [5.7, 7.05, 12.76], [0.0, 0.9, 12.91], [2.85, 1.12, 12.91], [2.85, 6.05, 14.18], [5.7, 4.03, 14.18], [1.43, 1.01, 14.18], [4.28, 1.01, 14.18], [4.12, 2.91, 14.18], [4.43, 7.16, 14.18], [1.58, 2.91, 14.18], [1.27, 7.16, 14.18], [2.85, 1.12, 15.45], [5.7, 0.9, 15.45], [0.0, 7.05, 15.61], [2.85, 3.02, 15.61], [2.85, 4.93, 15.76], [5.7, 5.15, 15.76], [5.7, 2.02, 17.03], [2.85, 0.0, 17.03], [4.28, 5.04, 17.03], [1.43, 5.04, 17.03], [1.27, 6.95, 17.03], [1.58, 3.13, 17.03], [4.43, 6.95, 17.03], [4.12, 3.13, 17.03], [0.0, 5.15, 18.3], [2.85, 4.93, 18.3], [2.85, 3.02, 18.46], [0.0, 7.05, 18.46], [5.7, 0.9, 18.61], [2.85, 1.12, 18.61], [2.85, 6.05, 19.88], [0.0, 4.03, 19.88], [1.43, 1.01, 19.88], [4.28, 1.01, 19.88], [4.12, 2.91, 19.88], [4.43, 7.16, 19.88], [1.58, 2.91, 19.88], [1.27, 7.16, 19.88], [2.85, 1.12, 21.15], [0.0, 0.9, 21.15], [0.0, 7.05, 21.31], [2.85, 3.02, 21.31], [2.85, 4.93, 21.46], [0.0, 5.15, 21.46], [0.0, 2.02, 22.74], [2.85, 7.99, 22.67], [4.28, 5.05, 22.74], [1.42, 5.04, 22.74], [1.26, 6.92, 22.74], [1.57, 3.14, 22.72], [4.45, 6.94, 22.73], [4.13, 3.14, 22.7], [0.0, 5.11, 24.07], [2.85, 4.92, 24.02], [2.85, 3.05, 24.08], [0.04, 7.0, 24.26], [0.05, 0.93, 24.38], [2.81, 1.16, 24.16], [2.91, 6.06, 25.66], [5.55, 4.1, 25.76], [1.54, 0.92, 25.46], [4.2, 0.91, 25.35], [4.2, 2.76, 25.44], [4.38, 7.23, 25.45], [1.55, 2.93, 25.62], [1.37, 7.21, 25.52], [2.93, 1.13, 26.75], [2.94, 3.01, 26.79], [3.6, 4.67, 26.86], [2.06, 7.02, 40.95], [4.79, 7.02, 40.95], [3.42, 5.01, 39.69], [0.57, 5.01, 39.66], [4.86, 7.02, 38.17], [1.98, 7.02, 38.17], [0.57, 5.01, 36.8], [3.42, 5.01, 36.8], [2.0, 7.02, 35.39], [4.85, 7.02, 35.39], [3.42, 5.01, 33.98], [0.57, 5.01, 33.98], [4.82, 7.04, 32.62], [1.98, 7.03, 32.58], [0.54, 4.99, 31.26], [3.39, 4.97, 31.22], [2.0, 7.03, 29.75], [4.89, 6.99, 29.82], [3.52, 5.11, 28.69], [0.62, 5.01, 28.56], [2.06, 2.99, 40.95], [4.79, 2.99, 40.95], [3.42, 0.98, 39.69], [0.57, 0.98, 39.66], [4.86, 2.99, 38.17], [1.98, 2.99, 38.17], [0.57, 0.98, 36.8], [3.42, 0.98, 36.8], [2.0, 2.99, 35.39], [4.85, 2.99, 35.39], [3.42, 0.98, 33.98], [0.57, 0.98, 33.98], [4.83, 2.98, 32.56], [1.94, 2.98, 32.5], [0.57, 0.98, 31.21], [3.4, 1.0, 31.17], [2.11, 2.92, 29.4], [4.9, 2.96, 29.68], [3.5, 0.78, 28.57], [0.48, 0.89, 28.45]], "largest_force_eV_per_A": 0.01}, "notes_on_the_results": {"warnings": ["MgAl₂O₄'s bare levels, and so the dipole, are those of its partly filled plane, and may be far from a real surface's. So may the line-up, where the crystals hardly bond."]}, "run_times": ["structure search with the learned potential PET-MAD and D3 (138 atoms): 345 s on 16 vCPUs (Intel Xeon).", "r²SCAN+rVV10 potentials and edges of a bulk crystal in our DFT code (14 atoms): 4 s on 16 vCPUs (AMD EPYC).", "HSE06 band edges of a bulk crystal in our DFT code (14 atoms): 11 s on 16 vCPUs (Intel Xeon).", "r²SCAN+rVV10 relaxation of a slab in our DFT code, 7 runs (40 to 138 atoms): 67 to 697 s each on 16 vCPUs (Intel Xeon).", "r²SCAN+rVV10 single point of a slab in our DFT code, 7 runs (40 to 138 atoms): 47 to 677 s each on 16 vCPUs (Intel Xeon)."]}